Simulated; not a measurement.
{"series": "Selective deposition: MoO₂Cl₂ [dichlorodioxomolybdenum] on a layer of MeSO₃H [methanesulfonic acid] on each surface", "what_changes": "the surface", "about": "These values are gathered from the members' own records, and the series may have further members that aren't given here. A pair of members is compared in the methods that have both. The methods disagree on it if two put it in opposite orders, each by more than any stated margin, and it's otherwise too close to tell if one is within that margin. Signs are counted likewise. A percentage is null where the mean size is within the margin. Agreement between methods doesn't show that they're right.", "quantities": [{"quantity": "the whole precursor's adsorption energy on the full layer, in eV", "methods_and_checks": ["Plane-wave PAW DFT on slabs in the DFT code. Learned potentials proposed the structures, r²SCAN+rVV10 converged them, and any other method is a single point on those. Energies have no zero-point terms. Each member has the fastest of its searched reactions, by transition-state theory at 250 °C and 10 Pa, so the sort can change along the series. A product can fall back until its by-product leaves, or until a further step uses it up, which is assumed to take a second. An H atom that splits off an arriving molecule on a metal is assumed not to return. The layer is one packing in a small periodic cell, on an ideal slab, and a missing molecule repeats in every cell. A real layer has a range of gaps, and boundaries and dirt, and can spread aside to make room. A co-reactant can also change it, as by hydrolysing a silane's remaining ligands. So these numbers don't say whether a real film grows. No barrier in a layer has been checked against a measurement. Forty cases on layers were searched again, from another seed and with twice the effort. In r²SCAN+rVV10, 76 bound states moved by 0.06 eV on average (5% of the binding), and three were lower by 0.2 to 0.9 eV. 126 reactions' tops moved by 0.15 eV (13% of their mean distance from the gas's level): 12 were lower by 0.2 to 1.3 eV, and 14 higher by 0.2 to 1.0. So the fastest rate at 250 °C moved over a hundredfold on 17 of 75 faces. Both searches share their potentials and their rules for sites, and can miss the same path. These are calculated steps on ideal slabs, and no forecast of whether or where a film grows, even where the methods agree. A rule that we built on such steps called 22 of 50 published cases of selective deposition rightly (44%), where always saying “no selectivity” gets 25."], "members": [{"member": "amorphous SiO₂ with 4.1 OH per nm²", "r²SCAN+rVV10": -0.63, "rev-vdW-DF2": -0.46, "optB88-vdW": -0.7, "HSE06-D3(BJ)": -0.71, "ωB97M-V": -0.68}, {"member": "amorphous Si₃N₄ with 4.3 NH₂ and 4.3 NH per nm²", "r²SCAN+rVV10": -0.8, "rev-vdW-DF2": -0.58, "optB88-vdW": -0.81, "HSE06-D3(BJ)": -0.89, "ωB97M-V": -0.86}]}, {"quantity": "the energy of the fastest reaction's top on the full layer, from the reactants, in eV", "methods_and_checks": ["Plane-wave PAW DFT on slabs in the DFT code. Learned potentials proposed the structures, r²SCAN+rVV10 converged them, and any other method is a single point on those. Energies have no zero-point terms. Each member has the fastest of its searched reactions, by transition-state theory at 250 °C and 10 Pa, so the sort can change along the series. A product can fall back until its by-product leaves, or until a further step uses it up, which is assumed to take a second. An H atom that splits off an arriving molecule on a metal is assumed not to return. The layer is one packing in a small periodic cell, on an ideal slab, and a missing molecule repeats in every cell. A real layer has a range of gaps, and boundaries and dirt, and can spread aside to make room. A co-reactant can also change it, as by hydrolysing a silane's remaining ligands. So these numbers don't say whether a real film grows. No barrier in a layer has been checked against a measurement. Forty cases on layers were searched again, from another seed and with twice the effort. In r²SCAN+rVV10, 76 bound states moved by 0.06 eV on average (5% of the binding), and three were lower by 0.2 to 0.9 eV. 126 reactions' tops moved by 0.15 eV (13% of their mean distance from the gas's level): 12 were lower by 0.2 to 1.3 eV, and 14 higher by 0.2 to 1.0. So the fastest rate at 250 °C moved over a hundredfold on 17 of 75 faces. Both searches share their potentials and their rules for sites, and can miss the same path. These are calculated steps on ideal slabs, and no forecast of whether or where a film grows, even where the methods agree. A rule that we built on such steps called 22 of 50 published cases of selective deposition rightly (44%), where always saying “no selectivity” gets 25."], "members": [{"member": "amorphous SiO₂ with 4.1 OH per nm²", "note": "[CH₃O₃S]* + MoO₂Cl₂ → Cl* + [CH₃O₃S]MoO₂Cl, where the inhibitor's group is in square brackets.", "r²SCAN+rVV10": 0.89, "rev-vdW-DF2": 1.04, "optB88-vdW": 0.85, "HSE06-D3(BJ)": 0.91, "ωB97M-V": 0.81}, {"member": "amorphous Si₃N₄ with 4.3 NH₂ and 4.3 NH per nm²", "note": "N–H* + MoO₂Cl₂ → N–MoO₂Cl* + HCl.", "r²SCAN+rVV10": 0.9, "rev-vdW-DF2": 1.17, "optB88-vdW": 0.98, "HSE06-D3(BJ)": 0.84, "ωB97M-V": 0.94}]}, {"quantity": "the whole precursor's adsorption energy on the layer with one molecule missing, in eV", "methods_and_checks": ["Plane-wave PAW DFT on slabs in the DFT code. Learned potentials proposed the structures, r²SCAN+rVV10 converged them, and any other method is a single point on those. Energies have no zero-point terms. Each member has the fastest of its searched reactions, by transition-state theory at 250 °C and 10 Pa, so the sort can change along the series. A product can fall back until its by-product leaves, or until a further step uses it up, which is assumed to take a second. An H atom that splits off an arriving molecule on a metal is assumed not to return. The layer is one packing in a small periodic cell, on an ideal slab, and a missing molecule repeats in every cell. A real layer has a range of gaps, and boundaries and dirt, and can spread aside to make room. A co-reactant can also change it, as by hydrolysing a silane's remaining ligands. So these numbers don't say whether a real film grows. No barrier in a layer has been checked against a measurement. Forty cases on layers were searched again, from another seed and with twice the effort. In r²SCAN+rVV10, 76 bound states moved by 0.06 eV on average (5% of the binding), and three were lower by 0.2 to 0.9 eV. 126 reactions' tops moved by 0.15 eV (13% of their mean distance from the gas's level): 12 were lower by 0.2 to 1.3 eV, and 14 higher by 0.2 to 1.0. So the fastest rate at 250 °C moved over a hundredfold on 17 of 75 faces. Both searches share their potentials and their rules for sites, and can miss the same path. These are calculated steps on ideal slabs, and no forecast of whether or where a film grows, even where the methods agree. A rule that we built on such steps called 22 of 50 published cases of selective deposition rightly (44%), where always saying “no selectivity” gets 25."], "members": [{"member": "amorphous SiO₂ with 4.1 OH per nm²", "r²SCAN+rVV10": -0.71, "rev-vdW-DF2": -0.59, "optB88-vdW": -0.83, "HSE06-D3(BJ)": -0.83, "ωB97M-V": -0.74}, {"member": "amorphous Si₃N₄ with 4.3 NH₂ and 4.3 NH per nm²", "r²SCAN+rVV10": -1.04, "rev-vdW-DF2": -0.89, "optB88-vdW": -1.11, "HSE06-D3(BJ)": -1.21, "ωB97M-V": -1.05}]}, {"quantity": "the energy of the fastest reaction's top on the layer with one molecule missing, from the reactants, in eV", "methods_and_checks": ["Plane-wave PAW DFT on slabs in the DFT code. Learned potentials proposed the structures, r²SCAN+rVV10 converged them, and any other method is a single point on those. Energies have no zero-point terms. Each member has the fastest of its searched reactions, by transition-state theory at 250 °C and 10 Pa, so the sort can change along the series. A product can fall back until its by-product leaves, or until a further step uses it up, which is assumed to take a second. An H atom that splits off an arriving molecule on a metal is assumed not to return. The layer is one packing in a small periodic cell, on an ideal slab, and a missing molecule repeats in every cell. A real layer has a range of gaps, and boundaries and dirt, and can spread aside to make room. A co-reactant can also change it, as by hydrolysing a silane's remaining ligands. So these numbers don't say whether a real film grows. No barrier in a layer has been checked against a measurement. Forty cases on layers were searched again, from another seed and with twice the effort. In r²SCAN+rVV10, 76 bound states moved by 0.06 eV on average (5% of the binding), and three were lower by 0.2 to 0.9 eV. 126 reactions' tops moved by 0.15 eV (13% of their mean distance from the gas's level): 12 were lower by 0.2 to 1.3 eV, and 14 higher by 0.2 to 1.0. So the fastest rate at 250 °C moved over a hundredfold on 17 of 75 faces. Both searches share their potentials and their rules for sites, and can miss the same path. These are calculated steps on ideal slabs, and no forecast of whether or where a film grows, even where the methods agree. A rule that we built on such steps called 22 of 50 published cases of selective deposition rightly (44%), where always saying “no selectivity” gets 25."], "members": [{"member": "amorphous SiO₂ with 4.1 OH per nm²", "note": "O–H* + MoO₂Cl₂ → O–MoO₂Cl* + HCl.", "r²SCAN+rVV10": 0.23, "rev-vdW-DF2": 0.49, "optB88-vdW": 0.22, "HSE06-D3(BJ)": 0.25, "ωB97M-V": 0.19}, {"member": "amorphous Si₃N₄ with 4.3 NH₂ and 4.3 NH per nm²", "note": "N–H* + MoO₂Cl₂ → N–MoO₂Cl* + HCl.", "r²SCAN+rVV10": 0.54, "rev-vdW-DF2": 0.64, "optB88-vdW": 0.48, "HSE06-D3(BJ)": 0.36, "ωB97M-V": 0.68}]}]}